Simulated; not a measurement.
{"property": "cleavage with guests", "host": "AlN", "host_structure": "wurtzite", "plane": "(1 0 -1 0)", "guest": "In on Al sites", "coverage": "1.62 per nm², which is 1 in 4 of the plane's own cells", "series": ["The cleavage of wurtzite AlN on (1 0 -1 0), with guests on Al sites, 1 in 4 cells", "The cleavage of wurtzite AlN on (1 0 -1 0), with In on Al sites"], "definition": "The guests lie in an ordered sheet at the cut. The work of separation is the energy to part the crystal at a cut, per unit area, and so is the sum of the two new faces' energies. The rigid one moves the two sides apart with no atom relaxed, and the traction is its slope with the opening. The relaxed work's change for each guest is the guest's energy on the new face less that in the crystal, which is the segregation energy in Rice and Wang's theory of embrittlement. A negative one weakens the crystal. The number of guests is fixed, as in a fast fracture, and every cell is neutral. The relaxed work takes them from their lowest form in the crystal to their lowest on a face, and the rigid one parts the crystal as it has relaxed around them. The rigid values are those of one cut. The cut one layer further along, or one that leaves the guests on the other half, can be weaker. Other defects of the same atoms in the crystal, such as an interstitial guest beside a vacancy, weren't searched, and may be lower. The z axis is the plane's normal, so a slab's upper face is (1 0 -1 0).", "method": "r²SCAN in VASP 6.6.1 (a patched build), on 64 sites that are 10.8 Å thick, in a cell of 7.96 × 7.96 Å at 77°, with about 12.5 Å of vacuum once they're apart. The learned potential PET-MAD ranked the plane's cuts, of which r²SCAN's lowest was taken, and searched the clean faces for a reconstruction in this cell. It then relaxed the guest from the faces' outermost Al sites, and from each sort of Al site in the crystal, in 58 relaxations. r²SCAN relaxed the lowest forms, and every value and structure here is DFT's. In the crystal the plane's lattice and the cell's lean were held, and its height relaxed on the coarser mesh, so the traction at no opening isn't quite zero. The guest was given no moment of its own in its relaxations. Proposed forms in which a layer peels off were left out, since in a metastable crystal they begin another phase. So were clean faces on which the search's heat or hard shakes had put an atom on another element's site, or sunk one metal below another, which takes diffusion. The slab's middle, with 16 of its atoms, was held as in the crystal. The rest was relaxed on 8 k-points, and the energy is on 25 k-points, with Gaussian smearing of 0.1 eV and, where its faces differ, a dipole correction. A relaxation had that only if the slab has a gap and its two vacuum levels differ by over 1 eV. The closed cell has the same points in the plane, and its cut was opened by lengthening its third vector, with fewer points along that as it opens. All values are from plane waves to 600 eV and the PAW datasets Al, N_GW_new and In_d_GW. Stresses were corrected for the basis's Pulay stress. Moments, parallel on each face, were tried on the atoms that lose bonds, in the rigid cut and in any low slab with a gap under 0.6 eV. A magnetic state is given if it's over 4 meV lower, so where moments are just setting in, a traction can be too high by a few per cent of the peak. PBEsol and r²SCAN+rVV10 repeated the key energies, and the traction at r²SCAN's peak, as single points on its structures, strained to their own lattices, but for r²SCAN+rVV10, which is on r²SCAN's. HSE06 repeated the relaxed work on the unstrained structures and 4 k-points, with r²SCAN's change to the finer mesh added. The other functionals had the starting moments of r²SCAN's magnetic states, and tried no others. Bader's charges are from critic2. Neighbours are listed out to 2.30 Å, or to 1.22 times the nearest one's distance if that is more, and gaps are those on the k-mesh. There is no spin–orbit coupling, zero-point motion or temperature.", "known_errors": "Values of this sort haven't been checked against measurements. In a few tests, a finer k-mesh, a thicker slab or single points in a second code, our DFT code, moved a guest's change in the relaxed work by about 0.01 eV, or under 1% of its cell's work. A harder search of 9 random cases moved none by over 0.01 eV. Those forms are included, but a face, or a guest on a site, may have a lower one too. The changes in the rigid work and the traction depend far more on the guest's form, and on how it lies to the cut: with N in AlN, two equally low forms give the first as 0.0 and −1.0 eV. ", "doubts": ["Some of these results are doubtful; see the notes after them."], "change_in_the_relaxed_work_eV_per_guest": {"r2SCAN": -0.66, "PBEsol": -0.73, "r2SCAN+rVV10": -0.65, "HSE06": -0.6}, "agreement_on_that_change": "The methods agree on the sign. They span 0.13 eV, or 20% of their mean size.", "change_in_the_relaxed_work_percent": {"r2SCAN": -3.5, "PBEsol": -4.0, "r2SCAN+rVV10": -3.2, "HSE06": -3.3}, "change_in_the_rigid_work_eV_per_guest": {"r2SCAN": -0.93, "PBEsol": -0.84, "r2SCAN+rVV10": -0.9}, "change_in_the_peak_traction_percent": {"r2SCAN": -3.1, "PBEsol": -2.8, "r2SCAN+rVV10": -2.9}, "agreement_on_the_traction's_change": "The methods agree on the sign. They span 0.3 percentage points, or 10% of their mean size.", "relaxed_work_of_separation_J_per_m2": {"with_guests": {"r2SCAN": 4.67, "PBEsol": 4.5, "r2SCAN+rVV10": 5.07, "HSE06": 4.52}, "clean": {"r2SCAN": 4.84, "PBEsol": 4.69, "r2SCAN+rVV10": 5.24, "HSE06": 4.67}}, "peak_traction_GPa": {"with_guests": {"r2SCAN": 43.2, "PBEsol": 40.9, "r2SCAN+rVV10": 44.0}, "clean": {"r2SCAN": 44.5, "PBEsol": 42.1, "r2SCAN+rVV10": 45.3}}, "cut": {"bonds_broken_in_the_cell": "8 Al–N of 1.89 Å", "outermost_atoms": "4 Al + 4 N on both faces", "gap_between_its_atomic_planes_ang": 1.79}, "perfect_crystal_r2SCAN": {"space_group": "P6_3mc (186)", "conventional_cell_to_which_the_indices_refer": {"a_ang": 3.105, "c_ang": 4.975, "gamma": 120.0}, "gap_eV": 4.93, "atoms": [{"element": "Al", "neighbours_ang": "3 N at 1.887, 1 N at 1.899", "bader_charge_e": 2.41}, {"element": "N", "neighbours_ang": "3 Al at 1.887, 1 Al at 1.899", "bader_charge_e": -2.41}]}, "guest_in_the_crystal_r2SCAN": {"distance_from_the_cut's_middle_ang": 0.9, "neighbours_ang": "3 N at 2.093, 1 N at 2.113", "bader_charge_e": 1.54, "expansion_along_the_normal_ang": 0.07, "gap_eV": 4.59, "starts_on_the_coarser_mesh": [{"start": "one of the search's", "ended": "as the one given"}, {"start": "a shake of the best", "energy_eV": 0.0}], "structure": {"cell_ang": [[6.21, -4.975, 0.0], [6.21, 4.975, 0.0], [0.0, 0.0, 10.83]], "atoms_ang": ["Al 0.000 -0.038 0.925", "N 0.000 -1.929 0.916", "Al 1.561 -2.476 1.815", "N 1.571 -4.363 1.821", "Al 1.551 0.017 3.613", "N 1.549 -1.881 3.604", "Al 3.091 -2.473 4.513", "N 3.107 -4.370 4.513", "Al 3.103 0.013 6.307", "N 3.085 -1.882 6.290", "Al 4.627 -2.472 7.187", "N 4.655 -4.377 7.228", "Al 4.630 0.053 9.003", "N 4.497 -1.815 8.924", "N 6.210 -4.578 9.935", "Al 3.101 0.017 0.903", "N 3.110 -1.886 0.899", "Al 4.643 -2.472 1.852", "N 4.663 -4.377 1.810", "Al 4.653 0.014 3.615", "N 4.643 -1.884 3.638", "Al 6.210 -2.470 4.519", "N 6.210 -4.369 4.518", "Al 6.210 0.013 6.313", "N 6.210 -1.891 6.321", "Al 7.792 -2.472 7.187", "N 7.764 -4.377 7.228", "Al 7.789 0.053 9.003", "N 7.923 -1.815 8.924", "Al 9.343 -2.476 9.924", "N 9.294 -4.367 9.936", "Al 6.210 0.052 0.942", "N 6.210 -1.818 1.096", "Al 7.777 -2.472 1.852", "N 7.756 -4.377 1.810", "Al 7.767 0.014 3.615", "N 7.776 -1.884 3.638", "Al 9.328 -2.473 4.513", "N 9.312 -4.370 4.513", "Al 9.316 0.013 6.307", "N 9.334 -1.882 6.290", "Al 10.872 -2.475 7.202", "N 10.866 -4.364 7.200", "Al 10.854 -0.042 9.013", "N 10.881 -1.931 9.008", "Al 12.419 -2.484 9.932", "N 12.419 -4.404 9.935", "Al 9.318 0.017 0.903", "N 9.310 -1.886 0.899", "Al 10.858 -2.476 1.815", "N 10.848 -4.363 1.821", "Al 10.868 0.017 3.613", "N 10.870 -1.881 3.604", "Al 12.419 -2.472 4.507", "N 12.419 -4.375 4.512", "Al 12.419 0.018 6.316", "N 12.419 -1.879 6.303", "Al 13.967 -2.475 7.202", "N 13.973 -4.364 7.200", "Al 13.985 -0.042 9.013", "N 13.958 -1.931 9.008", "Al 15.496 -2.476 9.924", "N 15.545 -4.367 9.936", "In 6.210 -2.465 9.934"]}}, "guest_on_a_face_r2SCAN": {"face": "upper", "height_over_the_host's_outermost_atom_ang": 0.07, "neighbours_ang": "1 N at 2.031, 2 N at 2.098", "bader_charge_e": 1.45, "slab_gap_eV": 2.17, "ionisation_energy_of_the_highest_filled_level_which_may_be_a_surface_state_eV": {"upper_face": 5.56, "lower_face": 5.98}, "starts_on_the_coarser_mesh": [{"start": "one of the search's", "ended": "as the one given"}, {"start": "a shake of the best", "energy_eV": 0.0}], "structure": {"cell_ang": [[6.21, -4.975, 0.0], [6.21, 4.975, 0.0], [0.0, 0.0, 21.5]], "atoms_ang": ["Al 0.000 0.866 6.567", "N 0.000 -2.382 6.309", "Al 1.552 -1.792 7.028", "N 1.552 -4.874 7.104", "Al 1.552 -0.029 9.018", "N 1.552 -1.899 8.985", "Al 3.105 -2.476 9.835", "N 3.105 -4.375 9.835", "Al 3.105 0.011 11.628", "N 3.105 -1.887 11.628", "Al 4.661 -2.491 12.494", "N 4.662 -4.384 12.524", "Al 4.640 0.047 14.375", "N 4.560 -1.822 14.284", "N 6.209 -4.607 15.270", "Al 3.105 0.866 6.568", "N 3.105 -2.381 6.309", "Al 4.657 -1.792 7.028", "N 4.657 -4.874 7.104", "Al 4.657 -0.029 9.019", "N 4.657 -1.899 8.985", "Al 6.209 -2.476 9.835", "N 6.209 -4.375 9.835", "Al 6.209 0.011 11.628", "N 6.209 -1.887 11.628", "Al 7.758 -2.491 12.494", "N 7.757 -4.384 12.524", "Al 7.779 0.047 14.375", "N 7.859 -1.822 14.284", "Al 9.345 -2.614 14.940", "N 9.305 -4.354 15.173", "Al 6.209 0.865 6.568", "N 6.209 -2.381 6.309", "Al 7.762 -1.792 7.028", "N 7.762 -4.874 7.104", "Al 7.762 -0.029 9.019", "N 7.762 -1.899 8.985", "Al 9.314 -2.476 9.835", "N 9.314 -4.375 9.835", "Al 9.314 0.011 11.628", "N 9.314 -1.887 11.628", "Al 10.868 -2.494 12.469", "N 10.866 -4.376 12.498", "Al 10.851 -0.004 14.393", "N 10.880 -1.893 14.297", "Al 12.419 -2.605 14.969", "N 12.419 -4.373 15.153", "Al 9.314 0.866 6.568", "N 9.314 -2.381 6.309", "Al 10.867 -1.792 7.028", "N 10.866 -4.874 7.104", "Al 10.866 -0.029 9.018", "N 10.867 -1.899 8.985", "Al 12.419 -2.476 9.835", "N 12.419 -4.375 9.835", "Al 12.419 0.011 11.628", "N 12.419 -1.887 11.628", "Al 13.970 -2.494 12.469", "N 13.972 -4.376 12.498", "Al 13.987 -0.004 14.393", "N 13.959 -1.893 14.297", "Al 15.494 -2.614 14.940", "N 15.533 -4.354 15.173", "In 6.209 -2.578 15.336"]}}, "clean_slab_r2SCAN": {"slab_gap_eV": 3.51, "ionisation_energy_of_the_highest_filled_level_which_may_be_a_surface_state_eV": 5.92, "largest_move_from_the_crystal's_sites_ang": 0.91}, "rigid_opening_with_guests_r2SCAN": {"columns": ["opening_ang", "energy_J_per_m2", "traction_GPa", "gap_eV"], "rows": ["0 | 0.0 | 0.0 | 4.59", "0.25 | 0.563 | 37.1 | 4.25", "0.45 | 1.386 | 43.2 | 3.92", "0.65 | 2.234 | 40.8 | 3.55", "0.9 | 3.169 | 33.6 | 3.03", "1.4 | 4.46 | 18.7 | 2.16", "2.2 | 5.352 | 5.93 | 1.53", "apart | 5.763 | – | 1.45"]}, "rigid_opening_clean_r2SCAN": {"columns": ["opening_ang", "energy_J_per_m2", "traction_GPa", "gap_eV"], "rows": ["0 | 0.0 | 0.0 | 4.93", "0.25 | 0.578 | 38.1 | 4.64", "0.45 | 1.426 | 44.5 | 4.35", "0.65 | 2.302 | 42.3 | 4.01", "0.9 | 3.273 | 35.0 | 3.47", "1.4 | 4.626 | 19.7 | 2.49", "2.2 | 5.569 | 6.28 | 1.83", "apart | 6.005 | – | 1.73"]}, "notes_on_the_results": {"doubts": ["The clean slab's relaxation reaches its held middle, whose bonds changed by up to 1.4% and whose forces reach 0.5 eV/Å. So a thicker slab may give a lower work."]}, "run_times": ["r²SCAN relaxation of the crystal, in VASP (4 atoms): 196 s on 16 vCPUs (AMD EPYC).", "a search of cuts and their faces on the learned potential PET-MAD (16 atoms): 125 s on 16 vCPUs (AMD EPYC).", "r²SCAN relaxation of a slab, in VASP, 2 runs (16 atoms): 266 to 466 s each on 16 vCPUs (AMD EPYC).", "r²SCAN relaxation of a slab, from a shake, in VASP (16 atoms): 495 s on 16 vCPUs (AMD EPYC).", "a search of faces in a wider cell on the learned potential PET-MAD (64 atoms): 728 s on 16 vCPUs (AMD EPYC).", "r²SCAN relaxation of a slab, in VASP, 2 runs (64 atoms): 514 to 1,343 s each on 32 vCPUs (AMD EPYC).", "r²SCAN relaxation of a slab, from a shake, in VASP, 2 runs (64 atoms): 2,995 to 3,745 s each on 32 vCPUs (AMD EPYC).", "a search of a guest's sites on the learned potential PET-MAD (64 atoms): 421 s on 16 vCPUs (AMD EPYC).", "r²SCAN single point of the closed cell, in VASP, 5 runs (64 atoms): 88 to 640 s each on 32 vCPUs (AMD EPYC, Intel Xeon).", "r²SCAN single point of a slab, in VASP, 6 runs (64 atoms): 296 to 2,281 s each on 32 vCPUs (AMD EPYC).", "r²SCAN single point of a partly opened cut, in VASP, 12 runs (64 atoms): 334 to 942 s each on 32 vCPUs (AMD EPYC, Intel Xeon).", "PBEsol relaxation of the crystal, in VASP (4 atoms): 38 s on 16 vCPUs (AMD EPYC).", "PBEsol single point of the closed cell, in VASP, 2 runs (64 atoms): 258 to 460 s each on 32 vCPUs (AMD EPYC).", "PBEsol single point of a slab, in VASP, 4 runs (64 atoms): 474 to 718 s each on 32 vCPUs (AMD EPYC).", "PBEsol single point of a partly opened cut, in VASP, 2 runs (64 atoms): 343 to 367 s each on 32 vCPUs (AMD EPYC, Intel Xeon).", "r²SCAN+rVV10 single point of the closed cell, in VASP, 2 runs (64 atoms): 548 to 637 s each on 32 vCPUs (AMD EPYC).", "r²SCAN+rVV10 single point of a slab, in VASP, 4 runs (64 atoms): 865 to 1,658 s each on 32 vCPUs (AMD EPYC, Intel Xeon).", "r²SCAN+rVV10 single point of a partly opened cut, in VASP, 2 runs (64 atoms): 528 to 982 s each on 32 vCPUs (AMD EPYC).", "HSE06 single point of the closed cell, in VASP, 2 runs (64 atoms): 988 to 2,737 s each on 32 vCPUs (AMD EPYC).", "HSE06 single point of a slab, in VASP, 2 runs (64 atoms): 2,573 to 4,703 s each on 32 vCPUs (AMD EPYC).", "r²SCAN relaxation of the crystal with its guest, in VASP (64 atoms): 1,429 s on 32 vCPUs (AMD EPYC).", "r²SCAN relaxation of the crystal with its guest, from a shake, in VASP (64 atoms): 1,796 s on 32 vCPUs (Intel Xeon)."]}